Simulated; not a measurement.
{"formula": "Zr6Sn2P", "space_group": "P-62m", "property": "Bader charges", "method": {"name": "r²SCAN, with Bader's analysis of the density", "program": "our DFT code", "known_error": "In our tests on over 100 crystals, our DFT code's and VASP's mean charges of an element differed by 0.01 e in the median, and by about 0.3 e at most, in perchlorates, where our DFT code's match a calculation with all the electrons."}, "notes": ["Sites are numbered by element in the order of the structure's list, and are given only where an element's atoms differ by 0.05 e or more.", "A Bader charge is not an oxidation state: in a salt it's usually smaller, and in an alloy it also counts how the atoms share the space.", "Our own script averages the atoms' charges, and gives any maximum of the density on a bond between two like atoms of a non-metal or metalloid to those atoms.", "Electrons between the atoms, as in an electride, count as an atom's unless the density has a maximum there.", "The values leave out spin–orbit coupling."], "values": {"mean_charges_e": {"Zr": 0.97, "Sn": -1.8, "P": -2.21}, "charges_of_unlike_sites_e": {"Zr1": 0.92, "Zr2": 1.01}, "mean_basin_volumes_Å3": {"Zr": 18.1, "Sn": 30.7, "P": 23.0}}, "structure": {"cell": {"a": 7.609, "c": 3.853}, "sites": [["Zr", "3f", 0.2419, 0, 0], ["Zr", "3g", 0.6111, 0, 0.5], ["Sn", "2c", "1/3", "2/3", 0], ["P", "1b", 0, 0, 0.5]], "relaxed_in": "r²SCAN", "starting_structure": "a guess, made by putting other elements into another crystal's structure, and relaxing or resizing it with learned potentials"}, "ground_state": {"method": "r²SCAN", "program": "our DFT code", "energy_above_hull_meV_per_atom": 0, "magnetic_order": "none"}, "run_times": {"this_property": ["Our DFT code, r²SCAN single point with Bader charges (9 atoms, 637 k-points): 37 s on 4 vCPUs (AMD EPYC)."]}}